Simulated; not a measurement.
{"formula": "La4In3Ga", "space_group": "Pmm2", "property": "Bader charges", "method": {"name": "r²SCAN, with Bader's analysis of the density", "program": "our DFT code", "known_error": "In our tests on over 100 crystals, our DFT code's and VASP's mean charges of an element differed by 0.01 e in the median, and by about 0.3 e at most, in perchlorates, where our DFT code's match a calculation with all the electrons."}, "notes": ["A Bader charge is not an oxidation state: in a salt it's usually smaller, and in an alloy it also counts how the atoms share the space.", "Our own script averages the atoms' charges, and gives any maximum of the density on a bond between two like atoms of a non-metal or metalloid to those atoms.", "Electrons between the atoms, as in an electride, count as an atom's unless the density has a maximum there."], "caution": "The crystal's structure or ground state is in some doubt; see the notes after the results.", "values": {"mean_charges_e": {"La": 1.32, "In": -1.3, "Ga": -1.35}, "mean_basin_volumes_Å3": {"La": 27.9, "In": 37.2, "Ga": 32.8}}, "structure": {"cell": {"a": 4.513, "b": 4.795, "c": 11.837}, "sites": [["La", "1a", 0, 0, 0], ["La", "1b", 0, 0.5, 0.4981], ["La", "1c", 0.5, 0, 0.2632], ["La", "1d", 0.5, 0.5, 0.7836], ["In", "1a", 0, 0, 0.7136], ["In", "1b", 0, 0.5, 0.205], ["In", "1c", 0.5, 0, 0.5561], ["Ga", "1d", 0.5, 0.5, 0.0613]], "relaxed_in": "r²SCAN", "starting_structure": "a guess, made by putting other elements into another crystal's structure, and relaxing or resizing it with learned potentials"}, "ground_state": {"method": "r²SCAN", "program": "our DFT code", "energy_above_hull_meV_per_atom": 30, "magnetic_order": "ferromagnetic", "kind_of_order_is_decided_in_this_method": false}, "notes_on_the_results": {"notes": ["The remaining notes are on the crystal's structure and ground state.", "Learned potentials relaxed some other structures of this formula and put them higher, and DFT didn't calculate them, so one may still be lower.", "The magnetic order is undecided, since a rougher run with opposed spins, which are slight within the atomic spheres, ended near or below parallel spins and wasn't followed up. DFT often gives a metal weak moments that the real one lacks, so this one's may not be real."]}, "run_times": {"this_property": ["Our DFT code, r²SCAN single point with Bader charges, 2 runs (8 atoms, 336 k-points, spin-polarised): 65 s to 1.7 min each on 16 vCPUs (AMD EPYC)."]}}